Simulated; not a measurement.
{"formula": "SrGe2S5", "space_group": "Fd-3m", "property": "band gap", "method": {"name": "HSE06, without phonons or spin–orbit coupling, but for the values that name the coupling", "program": "dft", "known_error": "In our tests on 150 semiconductors to which it gave 1 to 4 eV, HSE06 missed the measured gap by 0.3 eV on average, and was up to about 1 eV too narrow in ionic ones."}, "values": {"band_gap_eV": 3.28, "gap_type": "direct", "valence_top_at": "L", "conduction_bottom_at": "L", "least_direct_gap_eV": 3.28, "band_gap_with_spin_orbit_eV": 3.28}, "structure": {"origin_choice": 2, "cell": {"a": 14.666}, "sites": [["Sr", "16c", 0, 0, 0], ["Ge", "32e", 0.2903, 0.2903, 0.2903], ["S", "32e", 0.2059, 0.2059, 0.2059], ["S", "48f", 0.4472, 0.125, 0.125]], "relaxed_in": "r²SCAN+rVV10", "starting_structure": "a guess, made by putting other elements into another crystal's structure, and relaxing or resizing it with learned potentials"}, "ground_state": {"method": "r²SCAN+rVV10", "program": "dft", "energy_above_hull_meV_per_atom": 3, "band_gap_eV": 2.55, "magnetic_order": "none"}, "notes_on_the_results": {"notes": ["Spin–orbit coupling doesn't change the gap in r²SCAN on this structure, and so is taken not to change HSE06's."]}, "run_times": {"this_property": ["HSE06 single point with band energies (32 atoms, 16 k-points, bands at 2 k-points): 56 s on 16 vCPUs (AMD EPYC).", "r²SCAN single point, 2 runs (32 atoms): 11 s (16 k-points) and 27 s (4×4×4 k-mesh) on 4 vCPUs (AMD EPYC).", "r²SCAN single point with band energies (32 atoms, 16 k-points, bands at 8 k-points): 10 s on 16 vCPUs (AMD EPYC).", "r²SCAN single point with band energies (32 atoms, 16 k-points, bands at 3 k-points): 16 s on 4 vCPUs (AMD EPYC).", "r²SCAN+SOC single point with band energies (32 atoms, 16 k-points, with a search for the band edges over many further k-points): 26 s on 16 vCPUs (AMD EPYC).", "Together these used 28 vCPU-minutes.", "Of these, the runs added for a study of the band edges with spin–orbit coupling (methods run: r²SCAN, r²SCAN+SOC) used 13 vCPU-minutes.", "A calculation may also rest on runs that weren't added for it."]}}